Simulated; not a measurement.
{"film": "amorphous Ga–Zn oxide (Ga:Zn = 5:1)", "defect": "an oxygen vacancy", "series": "Oxygen vacancies in amorphous Ga–Zn oxide (Ga:Zn = 5:1), from site to site", "method": "Plane-wave PAW DFT in our DFT code, at the one k-point (¼, ¼, ¼) and at the film's own fixed lattice. r²SCAN found the structures, with the middle of a smooth cutoff at 330 eV in the searches and then at 540 eV. HSE06, DD-PBE0 and HISS are single points at those structures, at 510 eV. DD-PBE0 has 1/ε∞ = 0.309 of exact exchange, by the film's calculated ε∞, and HISS is a double range-separated hybrid. An even number of electrons was relaxed without spin, and then tested for a lower magnetic state in r²SCAN, but in the hybrids only at saddles with a narrow gap. \"HSE06, relaxed\" is no single point, but has each structure converged again in HSE06. At each charge DFT relaxed starting structures about the site, and for a full shell that stayed there a learned potential proposed more. The lowest form at the site was taken, which needn't be the lowest in the cell. Where hops were searched, it then settled, step by step, into any lower minimum that it reaches with its electrons kept, either over less than 0.2 eV or, if that minimum is no hop away, by a way no higher than its lowest hop. Values are for the settled form unless they say otherwise. A vacancy lies at that O site of the perfect film which is left over when all O are matched to those by the least movement, so it can move while trapped electrons stay on some of the same metals. An ionised one often settles at another site, and its main level then includes that move. Annealing, which wasn't done, would let an ionised one find lower sites and the glass close up further about it, and so raise its levels. A hop moves an O or H by over 1.5 Å to another site, or changes what an H is bonded to. It keeps any trapped electrons at every minimum and saddle on its way, and in r²SCAN has a barrier back of at least 0.15 eV. Its barrier is r²SCAN's highest saddle over the start, with no zero-point energy or correction for images. Where it has several, those within 0.1 eV of that one were tested too, and some lower ones, as where its prefactor is large. Its rate adds the waiting time over any of them that lengthens the wait by a quarter or more in some method. An untested one may still be the slowest. A rate is along that one way, and counts no time in any minimum but the start. A hop's end may fall further. A single hop may be undone, so these aren't the activation energies of diffusion. Climbing-image nudged elastic bands (NEBs) ran towards the likeliest neighbouring minima. A saddle was sought at each hump, and any that converged was relaxed down both sides, until saddles, or NEBs with no hump, joined the two ends, or a few rounds had run. The lowest hops found are given, with each sort of end in turn. Rates are from harmonic transition-state theory with quantum modes and no thermal expansion, times Skodje and Truhlar's tunnelling factor for a parabolic barrier. A prefactor is one saddle's rate divided by exp(−barrier/kT), so it includes the zero-point energy, which the barrier leaves out. Every method's rate has r²SCAN's prefactor, in which any other mode within 15 cm⁻¹ of zero counts as 15. The modes are the whole cell's, at the lower cutoff. Structures and charges are r²SCAN's. In, Ga and Zn count as bonded to O within 2.65, 2.35 and 2.5 Å, and to H within 2.45, 2.2 and 2.25. A bond to O is broken or made if it passes that by 0.15 Å on both sides. Coordinates are in Å from the O, the vacant site, the H or the middle of two H.", "film's_making": "The film is modelled by 8 cubic, periodic and stoichiometric cells of 174 atoms, with no surface and no hydrogen of their own. A learned potential cooled each from a melt, at 10 K/ps from 1,900 to 700 K, at no pressure. r²SCAN relaxed the cells to zero pressure, though a cube keeps a shear stress of about 1 GPa, and aged them: it put a vacancy (neutral, and +2) or a proton at each O, or a hydride beside each metal atom, relaxed, undid that and relaxed again, and kept any form that was over 0.04 eV lower with no O–O or metal–metal bond. A wider search can still find lower ones. A sputtered or ALD film isn't made so, and its structure may differ.", "known_errors": "At 34 sites r²SCAN's search was repeated with twice the effort and another seed. Of their 50 lowest barriers, 37 stayed within 0.05 eV. The rest moved by a median of 24%, and three several-fold, mostly as the defect began in another form. At the full cutoff and with opposite finite differences, 12 hops' r²SCAN prefactors moved by 0.08 of a decade (root mean square; 20%), but the harmonic approximation itself wasn't tested. Converged again in cells eight times as large, in r²SCAN at the lower cutoff, 61 barriers moved by 0.10 eV (root mean square; 12% of their mean), and most where the defect rearranges the film widely. Nine more had saddles whose filled level lay over r²SCAN's conduction edge or within 0.3 eV of it, and at least four of those ionised. Even with their electrons kept at the defect, the nine fell by 25% on average (17% in HSE06 at those structures), and two by over 75%. At the same structures, 31 r²SCAN barriers differed in VASP by 0.05 eV (root mean square; 6%). Against the RPA at the same structures, 36 barriers of defects with H were on average 12% lower in r²SCAN, and 7 to 8% in HSE06 and DD-PBE0, while HISS's scattered by 12%. For 24 of bare vacancies, the root mean square difference was 5% in HSE06 and DD-PBE0, 10% in r²SCAN and 14% in HISS. ", "lab_check": "We found no measured barrier or rate that is known to be this defect's, so these values are unchecked. Models of films' anneals and transistors' drift that were built on like calculations have missed their tests against measurements.", "cell": {"atoms": "Ga60 Zn12 O102", "side_Å": 12.83, "film's_density_g/cm³": 5.2}, "site": "cell 3, site 145 (Ga3), an O that was chosen at random, apart from its cell's others, but its defect then led to a lower form of the cell, in which it needn't be a typical one", "charges": [{"charge": "+2", "start": {"vacant_O_site_in_the_perfect_film": {"its_metals_(and_how_many_O_each_has)": "Ga at 1.82 Å (4 O), Ga at 1.88 Å (5 O), Ga at 1.89 Å (5 O)", "Bader_charge_e": -1.34, "electron's_potential_energy_over_the_mean_at_O_eV": 0.38}}, "search": "12 relaxations at neighbouring places, 21 NEBs and 17 saddles", "hops": [{"hop": "the vacancy moves", "saddles_on_the_way": 1, "film's_change": {"furthest_move": "O by 1.70 Å", "move_over_0.5_Å": "4 O, 1 Zn and 2 Ga", "bonds_broken": "5 Ga–O", "bonds_made": "6 Ga–O"}, "saddle": {"its_unstable_mode_moves_most": "O", "moving_O's_metals": "Zn at 1.94 Å (5 O), Ga at 1.97 Å (6 O), Ga at 2.13 Å (5 O)", "atoms_within_3.5_Å_of_the_moving_O_xyz": "O 0.00 0.00 0.00; Zn -1.20 1.34 -0.74; Ga 1.01 -1.53 0.71; Ga 1.83 1.07 0.14; Ga -0.63 -1.11 -2.09; O 2.38 -0.64 -0.40; O 0.95 2.47 -0.67; O 0.13 -2.69 -0.82; O -0.90 0.70 -2.62; O -0.29 -2.44 1.69; O 1.89 1.67 1.98; O 2.04 -1.06 2.46; Ga -1.99 -1.84 2.00; O -2.22 -0.07 2.54; O -0.88 2.66 2.04", "imaginary_wavenumber_cm⁻¹": 151}, "end": {"metals_about_the_emptied_site": "Ga2Zn"}, "end_over_the_start_eV": {"r²SCAN": -0.1, "HSE06": -0.05, "DD-PBE0": -0.01, "HISS": 0.09, "HSE06, relaxed": -0.05}, "barrier_eV": {"r²SCAN": 0.5, "HSE06": 0.6, "DD-PBE0": 0.68, "HISS": 0.83, "HSE06, relaxed": 0.6}, "barrier's_range_across_methods": {"eV": 0.33, "percent_of_their_mean": 52}, "zero-point_change_eV": -0.09, "rates": {"100 °C": {"prefactor_THz": 69.0, "log10_of_the_rate_per_second": {"r²SCAN": 7.1, "HSE06": 5.7, "DD-PBE0": 4.7, "HISS": 2.6, "HSE06, relaxed": 5.7}, "range_in_decades": 4.5}, "250 °C": {"prefactor_THz": 44.0, "log10_of_the_rate_per_second": {"r²SCAN": 8.8, "HSE06": 7.9, "DD-PBE0": 7.1, "HISS": 5.6, "HSE06, relaxed": 7.8}, "range_in_decades": 3.2}, "400 °C": {"prefactor_THz": 36.0, "log10_of_the_rate_per_second": {"r²SCAN": 9.8, "HSE06": 9.1, "DD-PBE0": 8.5, "HISS": 7.3, "HSE06, relaxed": 9.0}, "range_in_decades": 2.5}}}, {"hop": "the vacancy moves", "saddles_on_the_way": 1, "at_the_highest": "a rearrangement on the way", "film's_change": {"furthest_move": "O by 2.15 Å", "move_over_0.5_Å": "2 O and 3 Ga", "bonds_broken": "2 Ga–O", "bonds_made": "4 Ga–O"}, "saddle": {"its_unstable_mode_moves_most": "Ga", "moving_O's_metals": "Ga at 1.81 Å (4 O), Ga at 1.82 Å (4 O)", "atoms_within_3.5_Å_of_the_moving_O_xyz": "O 0.00 0.00 0.00; Ga 1.11 1.23 -0.72; Ga -0.57 -1.44 -0.95; Ga -1.67 0.90 1.61; Ga 1.34 0.30 2.12; O 1.61 1.78 1.00; O -1.38 -0.48 -2.27; O 2.24 -0.95 1.25; O -0.42 0.28 2.80; O -1.21 -2.57 0.36; O 0.13 2.28 -1.86; O -1.52 2.49 0.68; O -2.99 -0.26 1.15; O 2.96 1.40 -1.16; Zn -2.07 1.30 -2.49", "imaginary_wavenumber_cm⁻¹": 90}, "end": {"metals_about_the_emptied_site": "Ga3"}, "end_over_the_start_eV": {"r²SCAN": 1.16, "HSE06": 1.17, "DD-PBE0": 1.15, "HISS": 1.19, "HSE06, relaxed": 1.16}, "barrier_eV": {"r²SCAN": 1.5, "HSE06": 1.53, "DD-PBE0": 1.53, "HISS": 1.61, "HSE06, relaxed": 1.53}, "barrier's_range_across_methods": {"eV": 0.12, "percent_of_their_mean": 7}, "zero-point_change_eV": 0.02, "rates": {"100 °C": {"prefactor_THz": 2.8, "log10_of_the_rate_per_second": {"r²SCAN": -7.8, "HSE06": -8.2, "DD-PBE0": -8.2, "HISS": -9.3, "HSE06, relaxed": -8.2}, "range_in_decades": 1.6}, "250 °C": {"prefactor_THz": 3.3, "log10_of_the_rate_per_second": {"r²SCAN": -1.9, "HSE06": -2.2, "DD-PBE0": -2.2, "HISS": -3.0, "HSE06, relaxed": -2.2}, "range_in_decades": 1.1}, "400 °C": {"prefactor_THz": 3.5, "log10_of_the_rate_per_second": {"r²SCAN": 1.3, "HSE06": 1.1, "DD-PBE0": 1.1, "HISS": 0.5, "HSE06, relaxed": 1.1}, "range_in_decades": 0.9}}}, {"hop": "the vacancy moves", "saddles_on_the_way": 1, "film's_change": {"furthest_move": "O by 2.02 Å", "move_over_0.5_Å": "4 O and 1 Ga", "bonds_broken": "3 Ga–O and 1 Zn–O", "bonds_made": "4 Ga–O"}, "saddle": {"its_unstable_mode_moves_most": "O", "moving_O's_metals": "Ga at 1.77 Å (4 O), Ga at 1.78 Å (4 O)", "atoms_within_3.5_Å_of_the_moving_O_xyz": "O 0.00 0.00 0.00; Ga -1.39 1.09 0.10; Ga 1.73 0.25 0.33; O -2.69 -0.19 -0.33; O -0.56 -2.37 -1.32; O 2.08 1.69 -0.85; O 1.79 0.36 2.21; O -1.61 -0.65 2.43; O -1.08 2.61 -0.97; Ga 0.17 -1.38 -2.67; O 2.92 -0.88 -0.30; Ga -2.28 -1.92 -0.93; Ga 0.06 -0.50 3.08; O -2.47 1.93 1.44; Ga 2.01 1.12 -2.63", "imaginary_wavenumber_cm⁻¹": 91}, "end": {"metals_about_the_emptied_site": "Ga3"}, "end_over_the_start_eV": {"r²SCAN": 1.28, "HSE06": 1.32, "DD-PBE0": 1.35, "HISS": 1.42, "HSE06, relaxed": 1.32}, "barrier_eV": {"r²SCAN": 1.5, "HSE06": 1.55, "DD-PBE0": 1.59, "HISS": 1.64, "HSE06, relaxed": 1.55}, "barrier's_range_across_methods": {"eV": 0.14, "percent_of_their_mean": 9}, "zero-point_change_eV": 0.0, "rates": {"100 °C": {"prefactor_THz": 1.2, "log10_of_the_rate_per_second": {"r²SCAN": -8.2, "HSE06": -8.9, "DD-PBE0": -9.4, "HISS": -10.1, "HSE06, relaxed": -8.9}, "range_in_decades": 1.9}, "250 °C": {"prefactor_THz": 1.2, "log10_of_the_rate_per_second": {"r²SCAN": -2.4, "HSE06": -2.9, "DD-PBE0": -3.2, "HISS": -3.8, "HSE06, relaxed": -2.9}, "range_in_decades": 1.4}, "400 °C": {"prefactor_THz": 1.2, "log10_of_the_rate_per_second": {"r²SCAN": 0.8, "HSE06": 0.5, "DD-PBE0": 0.2, "HISS": -0.2, "HSE06, relaxed": 0.5}, "range_in_decades": 1.1}}}]}, {"charge": "0", "start": {"vacant_O_site_in_the_perfect_film": {"its_metals_(and_how_many_O_each_has)": "Ga at 1.82 Å (4 O), Ga at 1.88 Å (5 O), Ga at 1.89 Å (5 O)", "Bader_charge_e": -1.34, "electron's_potential_energy_over_the_mean_at_O_eV": 0.38}, "trapped_electrons": {"of_the_highest_filled_level": "Ga with 3 O has 25% (and gains 0.78 e), Ga with 4 O has 14% (and gains 0.41 e)", "closest_of_those_metals": "Ga–Ga at 2.60 Å, against 3.34 in the perfect film"}}, "search": "13 relaxations at neighbouring places, 11 NEBs and 16 saddles", "ionising": "It can give electrons to the conduction band. In r²SCAN the lowest such way found has its top 0.91 eV over the start. That is only an upper bound, and has no rate, since the band lies well over its true edge at this k-point. That way is lower than any hop that was found at this charge, so in r²SCAN it would probably ionise first.", "hops": [{"hop": "the vacancy moves", "saddles_on_the_way": 1, "film's_change": {"furthest_move": "O by 2.55 Å", "move_over_0.5_Å": "1 O", "bonds_broken": "2 Ga–O", "bonds_made": "3 Ga–O"}, "saddle": {"its_unstable_mode_moves_most": "O", "moving_O's_metals": "Ga at 1.87 Å (4 O), Ga at 2.06 Å (5 O), Ga at 2.19 Å (5 O)", "atoms_within_3.5_Å_of_the_moving_O_xyz": "O 0.00 0.00 0.00; Ga 0.81 1.15 1.23; Ga -0.90 -0.52 -1.78; Ga 1.45 -1.51 0.64; Ga -1.85 1.49 0.31; O -1.87 -1.71 -0.64; O 0.86 2.51 -0.10; O -0.96 1.46 2.01; O 0.73 0.25 -2.64; O 1.37 -2.14 -1.26; Ga 0.75 1.96 -1.91; O 0.74 -3.23 0.89", "imaginary_wavenumber_cm⁻¹": 450}, "end": {"trapped_electrons": {"of_the_highest_filled_level": "Ga with 3 O has 19% (and gains 0.59 e), Ga with 3 O has 18% (and gains 0.60 e)", "closest_of_those_metals": "Ga–Ga at 2.48 Å, against 3.14 in the perfect film"}, "metals_about_the_emptied_site": "Ga2"}, "end_over_the_start_eV": {"r²SCAN": -1.36, "HSE06": -1.34, "DD-PBE0": -1.37, "HISS": -1.44, "HSE06, relaxed": -1.34}, "barrier_eV": {"r²SCAN": 2.02, "HSE06": 2.3, "DD-PBE0": 2.54, "HISS": 2.89, "HSE06, relaxed": 2.28}, "barrier's_range_across_methods": {"eV": 0.88, "percent_of_their_mean": 36}, "zero-point_change_eV": -0.12, "rates": {"100 °C": {"prefactor_THz": 1300.0, "log10_of_the_rate_per_second": {"HSE06": -15.9, "DD-PBE0": -19.1, "HISS": -24.0, "HSE06, relaxed": -15.7}, "range_in_decades": 8.3}, "250 °C": {"prefactor_THz": 760.0, "log10_of_the_rate_per_second": {"HSE06": -7.2, "DD-PBE0": -9.6, "HISS": -13.0, "HSE06, relaxed": -7.1}, "range_in_decades": 5.9}, "400 °C": {"prefactor_THz": 600.0, "log10_of_the_rate_per_second": {"HSE06": -2.4, "DD-PBE0": -4.2, "HISS": -6.9, "HSE06, relaxed": -2.3}, "range_in_decades": 4.6}}, "notes": ["At the saddle, in r²SCAN, the highest filled level lies over the conduction edge or within 0.3 eV of it, so in a larger cell the band may take its electrons."]}]}], "note_on_the_runs": "A run of rough relaxations has up to four, with the time of all and the steps of the longest.", "run_times": ["rough r²SCAN relaxations of a search, in our DFT code, 10 runs (173 atoms): 142 to 2,568 s each on 4 vCPUs (AMD EPYC, AMD EPYC 9755, Intel Xeon).", "rough r²SCAN bands, with their saddles and descents, in our DFT code, 37 runs (173 atoms): 492 to 8,896 s each on 4 vCPUs (AMD EPYC, Intel Xeon).", "rough r²SCAN bands, with their saddles and descents, in our DFT code, 35 runs (173 atoms): 85 to 2,214 s each on 8 vCPUs (AMD EPYC, AMD EPYC 9755, Intel Xeon).", "rough r²SCAN bands, with their saddles and descents, in our DFT code, 84 runs (173 atoms): 10 to 92 s each on one H100.", "rough r²SCAN relaxations of a search, in our DFT code, 14 runs (173 atoms): 8 to 39 s each on one H100.", "r²SCAN saddle search and single point, in our DFT code, 5 runs (173 atoms): 15 to 20 s each on one H100.", "single points in HSE06, DD-PBE0, HISS, with the search for lower states, in our DFT code, 8 runs (173 atoms): 37 to 191 s each on one H100.", "HSE06 saddle search and single point, in our DFT code, 4 runs (173 atoms): 25 to 39 s each on one H100.", "r²SCAN relaxation and single point, in our DFT code, 4 runs (173 atoms): 12 to 30 s each on one H100.", "HSE06 relaxation and single point, in our DFT code, 4 runs (173 atoms): 21 to 25 s each on one H100.", "the whole cell's rough r²SCAN force constants, by finite differences, in our DFT code, 6 runs (173 atoms): 160 to 237 s each on one H100."]}